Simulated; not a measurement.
{"series": "Reactions with CH3CH(CH3)OH in the gas: protolysis, by its H–CH3CH(CH3)O, at a precursor's F", "what_changes": "the precursor, which may be a fragment of one or the product of its earlier exchanges, and may never have been made", "about": "These values are gathered from the members' own records, and the series may have further members that aren't given here. A pair of members is compared in the methods that have both. The methods disagree on it if two put it in opposite orders, each by more than any stated margin, and it's otherwise too close to tell if one is within that margin. Signs are counted likewise. A percentage is null where the mean size is within the margin. Agreement between methods doesn't show that they're right.", "quantities": [{"quantity": "the reaction's enthalpy at 298 K, in kJ/mol", "methods_and_checks": ["Single points in def2-TZVPD in PySCF, on ωB97X-D3(BJ) structures (or in a few cases ωB97X-V's) that the learned potential OrbMol-v2 proposed, with harmonic thermal terms. Each is one reaction of free molecules in the gas, which was listed by rule, and the pair may react faster in another way. Against measurements on small molecules, ωB97M-V missed three of our five marks. Its reaction enthalpies are off by 7 kJ/mol on average (8%) in 27 cases with no transition metal, which passed, and by 20 (24%) in 14 with one, which missed. Its 16 rates of abstraction are off threefold on average, which passed. Its 12 other rates are off twentyfold, and their changes between like cases by 106%, which missed. The worst are its only two of transition metals: Ti(NMe2)4 with NH3 is ten million times too slow, for no known reason, and Fe(CO)4 with H2, which changes spin, 20,000 times too fast. Its 20 activation energies are off by 7 kJ/mol (42%), which missed. In that order CCSD(T), which lacks that Ti case, is off by 6%, 16%, elevenfold, eightfold and 21%. Four more cases have no calculated rate. Nearly all the rates are of silanes and germanes, and none is of Mo, W, Ru, Rh or Ir, nor of an exchange between centres, a silylation, an addition to an oxo or a transfer of O."], "members": [{"member": "AlF3 + CH3CH(CH3)OH → Al(CH3CH(CH3)O)F2 + HF", "note": "Its own record has doubts.", "ωB97M-V": 37.3, "PW6B95-D3(BJ)": 36.8, "PBE0-D3(BJ)": 36.2, "r²SCAN-D4": 38.9}, {"member": "GaF3 + CH3CH(CH3)OH → Ga(CH3CH(CH3)O)F2 + HF", "note": "Its own record has doubts.", "ωB97M-V": 11.3, "PW6B95-D3(BJ)": 10.2, "PBE0-D3(BJ)": 10.2, "r²SCAN-D4": 10.8}, {"member": "HfF4 + CH3CH(CH3)OH → Hf(CH3CH(CH3)O)F3 + HF", "note": "Its own record has doubts.", "ωB97M-V": 27.0, "PW6B95-D3(BJ)": 24.1, "PBE0-D3(BJ)": 25.0, "r²SCAN-D4": 31.5}, {"member": "InF3 + CH3CH(CH3)OH → In(CH3CH(CH3)O)F2 + HF", "note": "Its own record has doubts.", "ωB97M-V": 12.1, "PW6B95-D3(BJ)": 9.3, "PBE0-D3(BJ)": 9.6, "r²SCAN-D4": 9.7}, {"member": "IrF6 + CH3CH(CH3)OH → Ir(CH3CH(CH3)O)F5 + HF (IrF6 as a quartet) (Ir(CH3CH(CH3)O)F5 as a quartet)", "note": "Its own record has doubts.", "ωB97M-V": -66.9, "PW6B95-D3(BJ)": -74.7, "PBE0-D3(BJ)": -69.4, "r²SCAN-D4": -62.8}, {"member": "MoF5 + CH3CH(CH3)OH → Mo(CH3CH(CH3)O)F4 + HF", "note": "Its own record has doubts.", "ωB97M-V": -34.5, "PW6B95-D3(BJ)": -39.5, "PBE0-D3(BJ)": -38.1, "r²SCAN-D4": -34.2}, {"member": "MoF6 + CH3CH(CH3)OH → Mo(CH3CH(CH3)O)F5 + HF", "ωB97M-V": -38.3, "PW6B95-D3(BJ)": -47.4, "PBE0-D3(BJ)": -44.7, "r²SCAN-D4": -35.8}, {"member": "MoO2F2 + CH3CH(CH3)OH → MoO2(CH3CH(CH3)O)F + HF", "ωB97M-V": -0.9, "PW6B95-D3(BJ)": -5.5, "PBE0-D3(BJ)": -6.1, "r²SCAN-D4": -1.1}, {"member": "MoOF4 + CH3CH(CH3)OH → MoO(CH3CH(CH3)O)F3 + HF", "ωB97M-V": -10.2, "PW6B95-D3(BJ)": -17.6, "PBE0-D3(BJ)": -15.6, "r²SCAN-D4": -10.6}, {"member": "NbF5 + CH3CH(CH3)OH → Nb(CH3CH(CH3)O)F4 + HF", "note": "Its own record has doubts.", "ωB97M-V": -3.0, "PW6B95-D3(BJ)": -7.4, "PBE0-D3(BJ)": -5.3, "r²SCAN-D4": 1.7}, {"member": "PtF6 + CH3CH(CH3)OH → Pt(CH3CH(CH3)O)F5 + HF (PtF6 as a triplet) (Pt(CH3CH(CH3)O)F5 as a triplet)", "note": "Its own record has doubts.", "ωB97M-V": -169.6, "PW6B95-D3(BJ)": -160.4, "PBE0-D3(BJ)": -150.1, "r²SCAN-D4": -125.7}, {"member": "ReF6 + CH3CH(CH3)OH → Re(CH3CH(CH3)O)F5 + HF", "note": "Its own record has doubts.", "ωB97M-V": -56.0, "PW6B95-D3(BJ)": -63.1, "PBE0-D3(BJ)": -59.6, "r²SCAN-D4": -50.8}, {"member": "RhF6 + CH3CH(CH3)OH → Rh(CH3CH(CH3)O)F5 + HF (RhF6 as a quartet)", "note": "Its own record has doubts.", "ωB97M-V": -150.1, "PW6B95-D3(BJ)": -136.0, "PBE0-D3(BJ)": -118.5, "r²SCAN-D4": -67.1}, {"member": "RuF5 + CH3CH(CH3)OH → Ru(CH3CH(CH3)O)F4 + HF (RuF5 as a quartet) (Ru(CH3CH(CH3)O)F4 as a quartet)", "note": "Its own record has doubts.", "ωB97M-V": -77.5, "PW6B95-D3(BJ)": -83.2, "PBE0-D3(BJ)": -80.0, "r²SCAN-D4": -74.6}, {"member": "RuOF4 + CH3CH(CH3)OH → RuO(CH3CH(CH3)O)F3 + HF", "note": "Its own record has doubts.", "ωB97M-V": -52.9, "PW6B95-D3(BJ)": -60.6, "PBE0-D3(BJ)": -59.2, "r²SCAN-D4": -58.6}, {"member": "SiF4 + CH3CH(CH3)OH → SiF3OCH(CH3)2 + HF", "ωB97M-V": 22.9, "PW6B95-D3(BJ)": 22.7, "PBE0-D3(BJ)": 22.9, "r²SCAN-D4": 26.7}, {"member": "TaF5 + CH3CH(CH3)OH → Ta(CH3CH(CH3)O)F4 + HF", "note": "Its own record has doubts.", "ωB97M-V": 0.8, "PW6B95-D3(BJ)": -3.0, "PBE0-D3(BJ)": -1.1, "r²SCAN-D4": 6.0}, {"member": "TiF4 + CH3CH(CH3)OH → Ti(CH3CH(CH3)O)F3 + HF", "ωB97M-V": 17.1, "PW6B95-D3(BJ)": 12.3, "PBE0-D3(BJ)": 13.5, "r²SCAN-D4": 18.7}, {"member": "WF6 + CH3CH(CH3)OH → W(CH3CH(CH3)O)F5 + HF", "ωB97M-V": -22.9, "PW6B95-D3(BJ)": -31.0, "PBE0-D3(BJ)": -28.5, "r²SCAN-D4": -20.2}, {"member": "WOF4 + CH3CH(CH3)OH → WO(CH3CH(CH3)O)F3 + HF", "note": "Its own record has doubts.", "ωB97M-V": -1.7, "PW6B95-D3(BJ)": -7.8, "PBE0-D3(BJ)": -6.3, "r²SCAN-D4": -1.3}, {"member": "ZrF4 + CH3CH(CH3)OH → Zr(CH3CH(CH3)O)F3 + HF", "note": "Its own record has doubts.", "ωB97M-V": 26.5, "PW6B95-D3(BJ)": 22.8, "PBE0-D3(BJ)": 23.6, "r²SCAN-D4": 30.1}], "agreement": {"margin": 4.0, "all methods": {"on_each_member's_sign": {"agree": 17, "disagree": 0, "too_close_to_tell": 4}, "on_each_pair's_order": {"agree": 194, "disagree": 1, "too_close_to_tell": 15}}, "PW6B95-D3(BJ) against ωB97M-V": {"on_each_member's_sign": {"agree": 17, "disagree": 0, "too_close_to_tell": 4}, "on_each_pair's_order": {"agree": 196, "disagree": 0, "too_close_to_tell": 14}, "mean_difference": -3.31, "mean_absolute_difference_as_percent_of_the_mean_size": 13.8, "mean_absolute_difference_in_changes_between_members_as_percent_of_their_mean_size": 9.3}, "PBE0-D3(BJ) against ωB97M-V": {"on_each_member's_sign": {"agree": 17, "disagree": 0, "too_close_to_tell": 4}, "on_each_pair's_order": {"agree": 196, "disagree": 0, "too_close_to_tell": 14}, "mean_difference": -0.571, "mean_absolute_difference_as_percent_of_the_mean_size": 13.6, "mean_absolute_difference_in_changes_between_members_as_percent_of_their_mean_size": 11.8}, "r²SCAN-D4 against ωB97M-V": {"on_each_member's_sign": {"agree": 17, "disagree": 0, "too_close_to_tell": 4}, "on_each_pair's_order": {"agree": 197, "disagree": 1, "too_close_to_tell": 12}, "mean_difference": 7.66, "mean_absolute_difference_as_percent_of_the_mean_size": 21.3, "mean_absolute_difference_in_changes_between_members_as_percent_of_their_mean_size": 23.5}}}, {"quantity": "the enthalpy of the fastest path's highest saddle over the free reactants at 298 K, in kJ/mol", "methods_and_checks": ["Single points in def2-TZVPD in PySCF, on ωB97X-D3(BJ) structures (or in a few cases ωB97X-V's) that the learned potential OrbMol-v2 proposed, with harmonic thermal terms. Each is one reaction of free molecules in the gas, which was listed by rule, and the pair may react faster in another way. Against measurements on small molecules, ωB97M-V missed three of our five marks. Its reaction enthalpies are off by 7 kJ/mol on average (8%) in 27 cases with no transition metal, which passed, and by 20 (24%) in 14 with one, which missed. Its 16 rates of abstraction are off threefold on average, which passed. Its 12 other rates are off twentyfold, and their changes between like cases by 106%, which missed. The worst are its only two of transition metals: Ti(NMe2)4 with NH3 is ten million times too slow, for no known reason, and Fe(CO)4 with H2, which changes spin, 20,000 times too fast. Its 20 activation energies are off by 7 kJ/mol (42%), which missed. In that order CCSD(T), which lacks that Ti case, is off by 6%, 16%, elevenfold, eightfold and 21%. Four more cases have no calculated rate. Nearly all the rates are of silanes and germanes, and none is of Mo, W, Ru, Rh or Ir, nor of an exchange between centres, a silylation, an addition to an oxo or a transfer of O."], "members": [{"member": "HfF4 + CH3CH(CH3)OH → Hf(CH3CH(CH3)O)F3 + HF", "note": "Its own record has doubts.", "ωB97M-V": -15.1, "PW6B95-D3(BJ)": -11.4, "PBE0-D3(BJ)": -14.2, "r²SCAN-D4": -18.2}, {"member": "IrF6 + CH3CH(CH3)OH → Ir(CH3CH(CH3)O)F5 + HF (IrF6 as a quartet) (Ir(CH3CH(CH3)O)F5 as a quartet)", "note": "Its own record has doubts.", "ωB97M-V": 70.6, "PW6B95-D3(BJ)": 81.0, "PBE0-D3(BJ)": 100.6, "r²SCAN-D4": 125.6}, {"member": "MoF5 + CH3CH(CH3)OH → Mo(CH3CH(CH3)O)F4 + HF", "note": "Its own record has doubts.", "ωB97M-V": -30.3, "PW6B95-D3(BJ)": -28.7, "PBE0-D3(BJ)": -31.9, "r²SCAN-D4": -42.3}, {"member": "MoF6 + CH3CH(CH3)OH → Mo(CH3CH(CH3)O)F5 + HF", "ωB97M-V": 35.5, "PW6B95-D3(BJ)": 34.4, "PBE0-D3(BJ)": 35.9, "r²SCAN-D4": 24.0}, {"member": "MoO2F2 + CH3CH(CH3)OH → MoO2(CH3CH(CH3)O)F + HF", "ωB97M-V": 0.5, "PW6B95-D3(BJ)": 2.3, "PBE0-D3(BJ)": -3.2, "r²SCAN-D4": -9.1}, {"member": "MoOF4 + CH3CH(CH3)OH → MoO(CH3CH(CH3)O)F3 + HF", "ωB97M-V": -1.1, "PW6B95-D3(BJ)": 1.4, "PBE0-D3(BJ)": -2.6, "r²SCAN-D4": -9.9}, {"member": "NbF5 + CH3CH(CH3)OH → Nb(CH3CH(CH3)O)F4 + HF", "note": "Its own record has doubts.", "ωB97M-V": -11.0, "PW6B95-D3(BJ)": -7.3, "PBE0-D3(BJ)": -10.2, "r²SCAN-D4": -18.2}, {"member": "ReF6 + CH3CH(CH3)OH → Re(CH3CH(CH3)O)F5 + HF", "note": "Its own record has doubts.", "ωB97M-V": 27.7, "PW6B95-D3(BJ)": 27.4, "PBE0-D3(BJ)": 28.0, "r²SCAN-D4": 17.6}, {"member": "RhF6 + CH3CH(CH3)OH → Rh(CH3CH(CH3)O)F5 + HF (RhF6 as a quartet)", "note": "Its own record has doubts.", "ωB97M-V": -64.7, "PW6B95-D3(BJ)": -49.5, "PBE0-D3(BJ)": -29.1, "r²SCAN-D4": 15.7}, {"member": "RuF5 + CH3CH(CH3)OH → Ru(CH3CH(CH3)O)F4 + HF (RuF5 as a quartet) (Ru(CH3CH(CH3)O)F4 as a quartet)", "note": "Its own record has doubts.", "ωB97M-V": -95.2, "PW6B95-D3(BJ)": -92.1, "PBE0-D3(BJ)": -94.8, "r²SCAN-D4": -107.2}, {"member": "RuOF4 + CH3CH(CH3)OH → RuO(CH3CH(CH3)O)F3 + HF", "note": "Its own record has doubts.", "ωB97M-V": -16.3, "PW6B95-D3(BJ)": -14.6, "PBE0-D3(BJ)": -17.0, "r²SCAN-D4": -35.0}, {"member": "SiF4 + CH3CH(CH3)OH → SiF3OCH(CH3)2 + HF", "ωB97M-V": 65.1, "PW6B95-D3(BJ)": 66.4, "PBE0-D3(BJ)": 63.3, "r²SCAN-D4": 57.8}, {"member": "TaF5 + CH3CH(CH3)OH → Ta(CH3CH(CH3)O)F4 + HF", "note": "Its own record has doubts.", "ωB97M-V": -19.2, "PW6B95-D3(BJ)": -14.8, "PBE0-D3(BJ)": -16.7, "r²SCAN-D4": -23.0}, {"member": "TiF4 + CH3CH(CH3)OH → Ti(CH3CH(CH3)O)F3 + HF", "ωB97M-V": 13.0, "PW6B95-D3(BJ)": 14.5, "PBE0-D3(BJ)": 10.0, "r²SCAN-D4": 1.7}, {"member": "WF6 + CH3CH(CH3)OH → W(CH3CH(CH3)O)F5 + HF", "ωB97M-V": 47.6, "PW6B95-D3(BJ)": 45.8, "PBE0-D3(BJ)": 46.5, "r²SCAN-D4": 36.9}, {"member": "WOF4 + CH3CH(CH3)OH → WO(CH3CH(CH3)O)F3 + HF", "note": "Its own record has doubts.", "ωB97M-V": -10.7, "PW6B95-D3(BJ)": -6.9, "PBE0-D3(BJ)": -11.0, "r²SCAN-D4": -16.5}, {"member": "ZrF4 + CH3CH(CH3)OH → Zr(CH3CH(CH3)O)F3 + HF", "note": "Its own record has doubts.", "ωB97M-V": -10.6, "PW6B95-D3(BJ)": -7.3, "PBE0-D3(BJ)": -11.3, "r²SCAN-D4": -15.6}], "agreement": {"margin": 4.0, "all methods": {"on_each_member's_sign": {"agree": 13, "disagree": 1, "too_close_to_tell": 3}, "on_each_pair's_order": {"agree": 115, "disagree": 10, "too_close_to_tell": 11}}, "PW6B95-D3(BJ) against ωB97M-V": {"on_each_member's_sign": {"agree": 15, "disagree": 0, "too_close_to_tell": 2}, "on_each_pair's_order": {"agree": 129, "disagree": 0, "too_close_to_tell": 7}, "mean_difference": 3.22, "mean_absolute_difference_as_percent_of_the_mean_size": 11.5, "mean_absolute_difference_in_changes_between_members_as_percent_of_their_mean_size": 8.5}, "PBE0-D3(BJ) against ωB97M-V": {"on_each_member's_sign": {"agree": 15, "disagree": 0, "too_close_to_tell": 2}, "on_each_pair's_order": {"agree": 125, "disagree": 0, "too_close_to_tell": 11}, "mean_difference": 3.32, "mean_absolute_difference_as_percent_of_the_mean_size": 16.0, "mean_absolute_difference_in_changes_between_members_as_percent_of_their_mean_size": 18.4}, "r²SCAN-D4 against ωB97M-V": {"on_each_member's_sign": {"agree": 13, "disagree": 1, "too_close_to_tell": 3}, "on_each_pair's_order": {"agree": 116, "disagree": 10, "too_close_to_tell": 10}, "mean_difference": -0.0882, "mean_absolute_difference_as_percent_of_the_mean_size": 51.0, "mean_absolute_difference_in_changes_between_members_as_percent_of_their_mean_size": 42.9}}}]}